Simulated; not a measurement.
{"property": "how strain changes a point defect's energies", "host": "β-Ga2O3", "formula": "Ga2O3", "defect": "Be on a site of Ga paired with C on a site of O", "symbol": "Be_Ga–C_O", "method": "Plane-wave PAW DFT, in a supercell of 170 sites with one k-point away from Γ, Gaussian smearing of 0.01 eV and no symmetry, at 0 K and without vibrations, dispersion or spin–orbit coupling. Each charge starts from its own lowest site, structure and spin, which a search of many sites, rebonded shapes and random moves had found in r²SCAN and HSE06, without strain and with an older build. HSE06 relaxed the atoms to 0.005 eV/Å without strain, and to 0.01 at each strain of the series. DD-r²SCAN and r²SCAN each moved the atoms again, without strain. Each method has its own lattice and elastic constants, and its cutoff's middle is 510 eV in HSE06, 570 eV in DD-r²SCAN and 570 eV in r²SCAN. DD-r²SCAN is a dielectric-dependent global hybrid on r²SCAN, whose 26.5% of exact exchange is the inverse of r²SCAN's optical permittivity. G₀W₀ gives only the slope of the host's gap, on r²SCAN's orbitals and lattice and among 4×2×2 k-points, and warned that its gap or screening isn't converged. Each relaxed cell was searched for lower electronic states. A strained one starts from the unstrained structure and magnetic order, so another form may come lower under strain. Dipoles come from the stress less the perfect supercell's, averaged over the defect's own symmetry. Charged formation energies have Kumagai and Oba's correction, with r²SCAN's static permittivity and its slope in the strain. Their dipoles take the band edge's own slope, in place of the program's estimated offset.", "known_error": "Against measurements, and as a share of their mean size, HSE06 missed the volumes of 12 dopants in Si, Ge, GaAs and diamond by 20% on average, the pressure shifts of 16 levels in Si, Ge, GaAs and InP by 19%, and the traceless dipoles of 6 defects in Si and diamond by 26%, with every clear sign right. Most of those levels' shifts are largely the band's own. No other host was checked, and so no oxide or nitride.", "definitions": "Strain and stress are positive in tension. The conventional cell's a lies along x and its b in the plane of x and y, and tensors are listed as xx, yy, zz, yz, xz and xy. The elastic dipole is minus the formation energy's slope in the strain, with the atoms' chemical potentials fixed. The relaxation volume is that energy's slope in the pressure, where 1 Å³ is 6.24 meV/GPa. It's the crystal's change of volume at a fixed number of sites. An atom's listed neighbours are only its nearest, and may leave out bonds that are over about a tenth longer. A charged defect's values depend on where its electrons go, and have the Fermi level tied to the valence band's top unless they name the conduction band. Where a strain splits either edge, dipoles and slopes take its mean, while the series takes the highest valence state and the lowest conduction one. Under biaxial strain the crystal is a film on the named plane with a free face, and under uniaxial stress a bar along the named direction with free sides, both by linear elasticity. The values hold only for the printed form and its copies under the host's symmetry. Any form on an unlike site or along an unlike bond wasn't strained, though it can lie close in energy and have slopes of the other sign.", "notes": ["At the charge -1: In the search this pair lay above its separated parts at every Fermi level, so it isn't bound, and would last only while they can't move.", "By the search it can also take the charge -2 and +5, at which it wasn't strained."], "host_crystal": {"space_group": "C2/m", "a_b_c_Å": {"HSE06": [12.279, 3.042, 5.808], "DD-r²SCAN": [12.163, 3.017, 5.77], "r²SCAN": [12.256, 3.04, 5.809]}, "β_in_HSE06_degrees": 103.8, "volume_per_atom_Å3": {"HSE06": 10.53, "DD-r²SCAN": 10.28, "r²SCAN": 10.51}, "bulk_modulus_GPa": {"HSE06": 181, "DD-r²SCAN": 197, "r²SCAN": 181}, "elastic_constants_in_HSE06_GPa": {"C11": 246, "C12": 127, "C13": 135, "C15": -19, "C22": 357, "C23": 81, "C25": 14, "C33": 358, "C35": 8, "C44": 52, "C46": 18, "C55": 76, "C66": 99}, "band_gap_eV": {"HSE06": 4.19, "DD-r²SCAN": 5.74, "r²SCAN": 3.02}, "gap_under_pressure_meV_per_GPa": {"HSE06": 46.3, "DD-r²SCAN": 44.7, "r²SCAN": 45.0, "G₀W₀": 53.8}, "dipole_to_add_per_unit_charge_for_the_conduction_band_in_HSE06_eV": [8.4, 7.8, 9.0, 0.0, -0.6, 0.0]}, "states": [{"charge": 3, "net_spin_μB": 0, "structure_in_HSE06": {"point_group_within_0.1_Å": "m", "in_words": "One Be lies between the sites, with 4 O at 1.56 to 1.79 Å. One C lies between the sites, with 2 O at 1.28 Å and 1 Ga at 2.08 Å. A site of Ga, which in the perfect crystal has 6 neighbours at a mean 2.00 Å, is empty, with 5 O at 1.89 to 2.02 Å from its middle. A site of O, which in the perfect crystal has 4 neighbours at a mean 2.01 Å, is empty, with 1 Ga at 2.00 Å and 2 Ga at 2.25 to 2.26 Å from its middle. The host's other largest moves are O by 0.57 Å and O by 0.57 Å.", "nearest_atoms_Å": ["Be -1.51 0.00 0.81", "C 0.66 0.00 -1.19", "O 0.15 1.12 -1.54", "O 0.15 -1.12 -1.54", "O -2.38 0.00 -0.49", "O -0.73 -1.43 1.26", "O -0.74 1.43 1.26", "O -2.79 -0.01 2.07", "Ga 2.73 -0.01 -0.93", "Ga 1.14 1.64 2.05", "Ga 1.14 -1.65 2.06"]}, "Bader_charges_and_volumes_in_HSE06": "Be +1.75 e and 1.5 Å³; C +1.31 e and 7.5 Å³; the perfect host's Ga +2.01 e and 7.7 Å³; the perfect host's O -1.34 e and 12.4 Å³", "elastic_dipole_eV": {"HSE06": [-2.5, 6.3, 22.4, 0.0, -3.2, 0.0], "DD-r²SCAN": [-2.8, 6.1, 21.9, 0.0, -2.6, 0.0], "r²SCAN": [-3.7, 4.7, 20.6, 0.0, -2.9, 0.0]}, "relaxation_volume_Å3": {"HSE06": 6.0, "DD-r²SCAN": 5.1, "r²SCAN": 4.5}, "relaxation_volume_with_the_Fermi_level_at_the_conduction_band_Å3": {"HSE06": 28.2, "DD-r²SCAN": 26.6, "r²SCAN": 26.2}, "slopes_of_the_formation_energy": {"meV_per_%_of_biaxial_strain": {"(0 0 1)": {"HSE06": 102, "DD-r²SCAN": 109, "r²SCAN": 124}}, "meV_per_%_of_strain_under_uniaxial_stress": {"[1 0 0]": {"HSE06": 125, "DD-r²SCAN": 126, "r²SCAN": 129}}}}, {"charge": 1, "net_spin_μB": 0, "structure_in_HSE06": {"point_group_within_0.1_Å": "1", "in_words": "One Be has 2 O at 1.52 to 1.54 Å and 1 C at 1.69 Å, and lies 0.78 Å from a site of Ga, which in the perfect crystal has 4 neighbours at a mean 1.84 Å. One C lies between the sites, with 1 O at 1.26 Å, 1 Be at 1.69 Å and 1 Ga at 2.04 Å. A site of O, which in the perfect crystal has 3 neighbours at a mean 1.87 Å, is empty, with 1 Ga at 1.81 Å, 1 Be at 2.16 Å and 1 Ga at 2.18 Å from its middle. The host's other largest moves are O by 0.58 Å.", "nearest_atoms_Å": ["Be -0.37 1.05 0.50", "C -0.25 -0.22 -0.60", "O -0.60 0.21 -1.73", "O 0.54 2.24 0.25", "O -1.71 0.82 1.23", "Ga -0.45 -2.23 -0.33", "Ga 2.76 -0.83 0.46"]}, "Bader_charges_and_volumes_in_HSE06": "Be +1.72 e and 1.6 Å³; C +0.04 e and 11.7 Å³", "elastic_dipole_eV": {"HSE06": [3.8, 3.5, 7.0, 4.2, 0.7, -1.2], "DD-r²SCAN": [3.6, 3.6, 6.9, 4.9, 0.9, -1.0], "r²SCAN": [3.0, 3.4, 6.5, 4.5, 0.6, -1.0]}, "relaxation_volume_Å3": {"HSE06": 4.1, "DD-r²SCAN": 3.7, "r²SCAN": 3.6}, "relaxation_volume_with_the_Fermi_level_at_the_conduction_band_Å3": {"HSE06": 11.5, "DD-r²SCAN": 10.8, "r²SCAN": 10.8}, "slopes_of_the_formation_energy": {"meV_per_%_of_biaxial_strain": {"(0 0 1)": {"HSE06": -31, "DD-r²SCAN": -30, "r²SCAN": -23}}, "meV_per_%_of_strain_under_uniaxial_stress": {"[1 0 0]": {"HSE06": -8, "DD-r²SCAN": -6, "r²SCAN": 0}}}}, {"charge": -1, "net_spin_μB": 0, "structure_in_HSE06": {"point_group_within_0.1_Å": "1", "in_words": "One Be has 3 O at 1.66 to 1.78 Å and 1 C at 1.82 Å, and lies on a site of Ga, which in the perfect crystal has 4 neighbours at a mean 1.84 Å. One C has 1 O at 1.68 Å, 1 Be at 1.82 Å and 2 Ga at 1.93 to 1.97 Å, and lies 0.54 Å from a site of O, which in the perfect crystal has 3 neighbours at a mean 1.87 Å. The host's other largest moves are O by 0.61 Å.", "nearest_atoms_Å": ["C -0.44 -0.72 -0.34", "Be 0.43 0.72 0.34", "O -0.46 2.10 0.17", "O -0.12 -0.83 -1.98", "O 0.84 0.65 2.03", "O 1.82 0.72 -0.78", "Ga 0.42 -2.28 0.39", "Ga -2.40 -0.83 -0.12"]}, "Bader_charges_and_volumes_in_HSE06": "Be +1.73 e and 1.6 Å³; C -1.06 e and 12.9 Å³", "elastic_dipole_eV": {"HSE06": [4.3, 2.5, -13.5, -1.0, 0.0, 0.4], "DD-r²SCAN": [4.8, 2.7, -13.9, -1.0, 0.2, 0.4], "r²SCAN": [4.4, 2.7, -13.3, -1.0, 0.4, 0.4]}, "relaxation_volume_Å3": {"HSE06": -1.0, "DD-r²SCAN": -0.7, "r²SCAN": -0.7}, "relaxation_volume_with_the_Fermi_level_at_the_conduction_band_Å3": {"HSE06": -8.4, "DD-r²SCAN": -7.8, "r²SCAN": -7.9}, "slopes_of_the_formation_energy": {"meV_per_%_of_biaxial_strain": {"(0 0 1)": {"HSE06": -151, "DD-r²SCAN": -163, "r²SCAN": -155}}, "meV_per_%_of_strain_under_uniaxial_stress": {"[1 0 0]": {"HSE06": -79, "DD-r²SCAN": -86, "r²SCAN": -81}}}}], "levels": [{"transition": "(+3/+1)", "notes": ["These charges' lowest forms are different centres, on unlike sites, along unlike axes or with their parts exchanged. So this level and its shifts hold only if the defect can move from one to the other."], "above_the_valence_band_eV": {"HSE06": 2.95, "DD-r²SCAN": 3.59, "r²SCAN": 1.99}, "growth_of_its_distance_from_the_valence_band_meV_per_GPa": {"HSE06": -6, "DD-r²SCAN": -5, "r²SCAN": -3}, "growth_of_its_distance_from_the_conduction_band_meV_per_GPa": {"HSE06": 52, "DD-r²SCAN": 49, "r²SCAN": 48}}, {"transition": "(+1/-1)", "above_the_valence_band_eV": {"HSE06": 3.19, "DD-r²SCAN": 3.86, "r²SCAN": 2.24}, "growth_of_its_distance_from_the_valence_band_meV_per_GPa": {"HSE06": -16, "DD-r²SCAN": -14, "r²SCAN": -13}, "growth_of_its_distance_from_the_conduction_band_meV_per_GPa": {"HSE06": 62, "DD-r²SCAN": 58, "r²SCAN": 59}}], "agreement_of_the_methods": "Each of the defect's volumes and slopes has 3 methods. Of the 15 that aren't close to zero, they agree on every sign, and their range is a median 8% of the largest size. They agree on the order of the charges' volumes.", "series_in_HSE06": {"hydrostatic_pressure": {"volume_change_%": [-1.5, 0.0, 1.5], "pressure_GPa": [2.8, 0.0, -2.63], "band_gap_eV": [4.316, 4.19, 4.065], "charge_+3": {"change_in_formation_energy_meV": [102, 0, -123], "the_same_at_the_conduction_band_meV": [480, 0, -499], "mean_distance_from_Be_to_its_3_nearest_O_Å": [1.635, 1.644, 1.655], "mean_distance_from_C_to_its_2_nearest_O_Å": [1.283, 1.282, 1.281]}, "charge_+1": {"change_in_formation_energy_meV": [64, 0, -76], "the_same_at_the_conduction_band_meV": [190, 0, -201], "mean_distance_from_Be_to_its_2_nearest_O_Å": [1.527, 1.533, 1.539], "mean_distance_from_C_to_its_1_nearest_O_Å": [1.265, 1.264, 1.263]}, "charge_-1": {"change_in_formation_energy_meV": [-18, 0, 13], "mean_distance_from_Be_to_its_3_nearest_O_Å": [1.712, 1.725, 1.738], "mean_distance_from_C_to_its_1_nearest_O_Å": [1.68, 1.678, 1.675]}, "(+3/+1)_between_different_centres_above_the_valence_band_eV": [2.927, 2.946, 2.97], "(+1/-1)_above_the_valence_band_eV": [3.153, 3.194, 3.238]}, "biaxial_strain_on_(0 0 1)": {"strain_%": [-2.0, -1.0, 0.0, 1.0, 2.0], "stress_GPa": [-7.17, -3.62, 0.0, 3.62, 7.17], "volume_change_per_unit_strain": 1.39, "band_gap_eV": [4.386, 4.293, 4.19, 4.038, 3.861], "rise_of_the_valence_top_beyond_its_mean_slope_meV": [-2, -1, 0, 41, 98], "charge_+3": {"change_in_formation_energy_meV": [-225, -106, 0, 203, 425], "the_same_at_the_conduction_band_meV": [363, 203, 0, -254, -563], "mean_distance_from_Be_to_its_3_nearest_O_Å": [1.626, 1.635, 1.644, 1.656, 1.671], "mean_distance_from_C_to_its_2_nearest_O_Å": [1.283, 1.283, 1.282, 1.281, 1.28]}, "charge_+1": {"change_in_formation_energy_meV": [18, 20, 0, -4, -17], "the_same_at_the_conduction_band_meV": [214, 123, 0, -156, -346], "mean_distance_from_Be_to_its_2_nearest_O_Å": [1.515, 1.524, 1.533, 1.541, 1.549], "mean_distance_from_C_to_its_1_nearest_O_Å": [1.265, 1.265, 1.264, 1.264, 1.263]}, "charge_-1": {"change_in_formation_energy_meV": [322, 155, 0, -193, -405], "mean_distance_from_Be_to_its_3_nearest_O_Å": [1.715, 1.719, 1.725, 1.731, 1.738], "mean_distance_from_C_to_its_1_nearest_O_Å": [1.708, 1.692, 1.678, 1.665, 1.654]}, "(+3/+1)_between_different_centres_above_the_valence_band_eV": [3.067, 3.009, 2.946, 2.843, 2.725], "(+1/-1)_above_the_valence_band_eV": [3.346, 3.261, 3.194, 3.099, 3.0]}, "uniaxial_stress_along_[1 0 0]": {"strain_%": [-1.0, 0.0, 1.0], "stress_GPa": [-1.6, 0.0, 1.59], "volume_change_per_unit_strain": 0.39, "band_gap_eV": [4.221, 4.19, 4.157], "charge_+3": {"change_in_formation_energy_meV": [-126, 0, 127], "the_same_at_the_conduction_band_meV": [-34, 0, 27], "mean_distance_from_Be_to_its_3_nearest_O_Å": [1.641, 1.644, 1.649], "mean_distance_from_C_to_its_2_nearest_O_Å": [1.282, 1.282, 1.282]}, "charge_+1": {"change_in_formation_energy_meV": [4, 0, -9], "the_same_at_the_conduction_band_meV": [35, 0, -42], "mean_distance_from_Be_to_its_2_nearest_O_Å": [1.529, 1.533, 1.536], "mean_distance_from_C_to_its_1_nearest_O_Å": [1.264, 1.264, 1.265]}, "charge_-1": {"change_in_formation_energy_meV": [82, 0, -79], "mean_distance_from_Be_to_its_3_nearest_O_Å": [1.721, 1.725, 1.728], "mean_distance_from_C_to_its_1_nearest_O_Å": [1.688, 1.678, 1.669]}, "(+3/+1)_between_different_centres_above_the_valence_band_eV": [3.011, 2.946, 2.878], "(+1/-1)_above_the_valence_band_eV": [3.233, 3.194, 3.159]}}, "run_times": ["HSE06 relaxation and search for lower states of the perfect supercell, in the DFT code (170 atoms): 29 s on one H200.", "HSE06 relaxation and search for lower states, in the DFT code, 3 runs (170 atoms): 32 to 39 s each on one H100.", "HSE06 relaxations and searches for lower states under strain of the perfect supercell, in the DFT code, 2 runs (170 atoms): 53 to 57 s each on one H200.", "HSE06 relaxations and searches for lower states under strain of the perfect supercell, in the DFT code (170 atoms): 91 s on one H100.", "HSE06 relaxations and searches for lower states under strain, in the DFT code, 3 runs (170 atoms): 194 to 238 s each on one H100.", "DD-r²SCAN relaxation and search for lower states of the perfect supercell, in the DFT code (170 atoms): 42 s on one H200.", "DD-r²SCAN relaxation and search for lower states, in the DFT code, 3 runs (170 atoms): 46 to 59 s each on one H100.", "r²SCAN relaxation and search for lower states of the perfect supercell, in the DFT code (170 atoms): 139 s on 8 vCPUs (AMD EPYC).", "r²SCAN relaxation and search for lower states, in the DFT code, 3 runs (170 atoms): 289 to 341 s each on 8 vCPUs (AMD EPYC 9755)."]}